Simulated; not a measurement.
{"formula": "CuCm3SnS7", "space_group": "P6_3", "property": "magnetic ordering temperature, exchange couplings and magnons", "method": {"name": "r²SCAN fit to collinear orders' energies, with a classical Monte Carlo", "program": "The DFT code and UppASD 6.0.2", "known_error": "Our tests had too few crystals with such spins to give its error."}, "notes": ["These values belong to the calculated collinear order, which may well not be the real one, and another order would have others.", "The couplings are from the energies of collinear orders, with the relaxed crystal held. 22 runs were made, in cells of up to 48 atoms. The k-meshes have 12 to 36 points.", "The Curie–Weiss temperature is much rougher than an ordering temperature, and can have the wrong sign where couplings compete.", "With the same couplings, quantum spins S would have mean-field and Curie–Weiss temperatures (S + 1)/S times as large as these classical ones.", "The remaining notes are on the crystal's structure and ground state.", "Nearly all the compounds of Cm from which the hull is built are copies of like elements' compounds, so a missing competing phase is likelier than usual.", "The gap in r²SCAN is typically 20 to 30% too narrow, by our tests.", "r²SCAN can choose the wrong magnetic order, or give one to a crystal that really has none."], "caution": "Some of these results are doubtful; see the notes after them.", "structure": {"cell": {"a": 9.905, "c": 6.292}, "sites": [["Cu", "2a", 0, 0, 0], ["Cm", "6c", 0.1509, 0.3601, 0.3929], ["Sn", "2b", "1/3", "2/3", 0.8249], ["S", "2b", "1/3", "2/3", 0.2033], ["S", "6c", 0.0843, 0.5623, 0.6526], ["S", "6c", 0.1121, 0.2576, 0.969]], "relaxed_in": "r²SCAN", "starting_structure": "a guess, made by putting other elements into another crystal's structure, with its cell estimated from like compounds, by learned potentials and a fit to DFT's volumes"}, "values": {"curie_temperature_K": null}, "ground_state": {"method": "r²SCAN", "program": "dft", "energy_above_hull_meV_per_atom": 0, "magnetic_order": "ferrimagnetic", "kind_of_order_is_decided_in_this_method": false}, "notes_on_the_results": {"notes": ["Because of the f moments of Cm, none of the figures below is given as a value.", "They are fitted to E = −Σ J e·e over pairs of unit vectors, so a positive J favours parallel spins. There are 15 couplings, out to 8.3 Å, which take in those of longer bonds. Of the couplings, 4 are too small to tell from none, and taken as none. The fit has no separate term for 2 bonds within that reach, the shortest at 7.78 Å, so their couplings are either missing or taken in by others. The fit misses the energies by 0.01 meV per spin, where those energies span 3.7 meV per spin. The spins are Cm 7.0 μB, by the orders' net moments. Spin–orbit coupling is left out, and the functional describes the f moments of Cm badly, so what follows may be far from the truth.", "The chief couplings in meV, each with the first atom's number of such neighbours and how their spins lie: Cm–Cm −0.86 (2 at 4.42 Å, 67% opposed), −0.60 (2 at 4.42 Å, 67% opposed), −0.26 (2 at 4.58 Å, 67% opposed), −0.76 (2 at 5.37 Å, 67% opposed), +0.03 (2 at 5.90 Å, parallel), +0.02 (2 at 6.29 Å, parallel), +0.14 (2 at 6.80 Å, parallel), +0.07 (2 at 6.96 Å, parallel), −0.18 (2 at 7.78 Å, 67% opposed), −0.05 (2 at 7.86 Å, 67% opposed), −0.02 (2 at 8.09 Å, 67% opposed).", "All of one atom's couplings add up to: Cm +2.34 meV. In such a sum each counts as positive where it favours this order. In the model, parallel spins lie 3.6 meV per spin above this order, with the structure held.", "Cooled in UppASD, the model ends in a spiral or canted state, 0.56 meV per spin below this order. That gain is 32.4% of the cooled state's energy. In that state the Cm–Cm pairs at 4.42 Å that are parallel in this order have a mean cosine of −0.47, and the Cm–Cm pairs at 4.42 Å that are opposed in this order have a mean cosine of −0.47.", "In a classical Monte Carlo (UppASD) the cooled state orders at 8.0 K, against 13 K in mean field. That state isn't the collinear order that was calculated. The Curie–Weiss temperature is −19 K for these classical spins. In a ferrimagnet the Curie–Weiss temperature describes only the susceptibility far above the transition, and says little about the transition itself.", "The remaining notes are on the crystal's structure and ground state.", "The magnetic order is undecided, since the lowest states are too close to rank with confidence.", "The gap depends on the order: in r²SCAN and on the same k-points, another state, with opposed spins and no net moment, has a gap that is 0.08 eV wider."]}, "run_times": {"this_property": ["r²SCAN single point, 21 runs (spin-polarised): from 36 s (24 atoms, 36 k-points) to 5.7 min (48 atoms, 12 k-points) on 16 vCPUs, summing to 67 min.", "r²SCAN single point (24 atoms, 36 k-points, spin-polarised): 2.9 min on 4 vCPUs (Intel Xeon).", "UppASD, classical Heisenberg Monte Carlo temperature scan with the model's ground state (6 spins and 66 couplings per cell, supercells of some thousands of spins): 28 s on 16 vCPUs (AMD EPYC).", "Together these used 18 vCPU-hours."]}}